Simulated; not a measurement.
{"material": "P-3m1 SrMg₂Sb₂(0001) on R-3 CaSnO₃(0001)", "family": "junctions of semiconductors and insulators", "design": {"substrate": "CaSnO3 R-3", "film": "SrMg2Sb2", "fit": 1}, "method": "One abrupt interface between two stoichiometric slabs in vacuum, at 0 K, with the film strained to the substrate. Indices are on the axes of each space group's standard setting. Each crystal was relaxed beforehand in r²SCAN+rVV10 in VASP. The learned potential PET-MAD ranked its faces and endings, and with D3 chose the arrangement, and but for magnetic metals and some other magnets set the film's thinning and inner displacements and each slab's far face, which DFT holds as they are. r²SCAN+rVV10 in our DFT code (PAW, 480 eV, dipole correction) relaxed up to 6 Å on each side of the interface, and the same atoms of each slab alone, for up to three pairs of endings. The values are those of the pair with the highest work of separation less the cost of its two cuts, which is the potential's less what the bare slabs gain in DFT. Band edges are those of the unstrained bulk crystals in HSE06, plus any spin–orbit shift from r²SCAN in VASP, lined up by the atoms' potentials in each slab's middle, and followed to the interface along any field there.", "check_against_measurements": {"summary": "The valence offsets were compared with published measurements on 103 pairs, whatever face was measured, and the conduction offsets on 40, many of them derived from measured gaps. They were 0.91 and 0.93 eV off (root mean square). Half of the valence offsets were within 0.38 eV, but 19 missed by over 1 eV, and the worst by 3.9 eV. Sorted afterwards, those with a face that is said to be made neutral by a partly filled plane, or with a warning of a field, did no better than predicting no change, and those with a gap of over 6 eV were about 1.2 eV off. The work and the dipole are unchecked. About a fifth of the library was added after this comparison: most of its magnets, ordered alloys and semimetals, every crystal of over 24 atoms, and those with Pr, Nd or a noble gas.", "properties": {"valence offset": {"bar": "missed, with a mean error in a change of 0.92 eV, against a bar of 0.35 and 1.76 for predicting no change", "least_change_taken_as_resolved": "0.95 eV"}, "conduction offset": {"bar": "missed, with a mean error in a change of 0.70 eV, against a bar of 0.35 and 1.42 for predicting no change", "least_change_taken_as_resolved": "0.95 eV"}}}, "known_limit": "Our DFT code often warns that a k-mesh, which is shifted off Γ, lacks the crystal's symmetry. For 107 bulk crystals with that warning, the HSE06 gaps were within 0.1 eV of VASP's. Its effect on the slabs is untested.", "warnings": ["Nothing tests how far the two crystals would react in time, or whether this interface could be grown. Other faces, endings or oxygen contents can give very different values."], "caution": "Some of these results are doubtful; see the notes after them.", "substrate": {"formula": "CaSnO3", "space_group": "R-3", "lattice_lengths_A": [5.504, 5.504, 15.254], "face": "(0001)", "cells_in_the_ending": 1, "outer_planes_before_relaxing": "Ca, O₃ at 0.9 Å, Sn at 1.9 Å, Sn at 2.3 Å", "on_the_relaxed_bare_face": "each element's outermost atom lies at a depth of 0.0 Å for Ca, 0.6 Å for O and 1.6 Å for Sn", "hse06_gap_eV": 4.8, "r2scan_rvv10_gap_without_spin_orbit_coupling_eV": 3.74, "spin_orbit_coupling_included": true, "bare_ionisation_energy_eV": 5.34, "bare_electron_affinity_eV": 0.54}, "film": {"formula": "SrMg2Sb2", "space_group": "P-3m1", "lattice_lengths_A": [4.714, 4.714, 7.824], "face": "(0001)", "cells_in_the_ending": 1, "outer_planes_before_relaxing": "Mg, Sb at 0.9 Å, Sr at 2.9 Å", "on_the_relaxed_bare_face": "each element's outermost atom lies at a depth of 0.0 Å for Mg, 0.5 Å for Sb and 2.6 Å for Sr", "note": "The lattice lengths are the unstrained crystal's, and the bare levels the strained film's.", "hse06_gap_eV": 1.29, "r2scan_rvv10_gap_without_spin_orbit_coupling_eV": 1.3, "spin_orbit_coupling_included": true, "bare_ionisation_energy_eV": 4.18, "bare_electron_affinity_eV": 2.88}, "fit": "4 cells of SrMg₂Sb₂(0001) on 3 of CaSnO₃(0001), with [2-1-10] along [10-10], in 78.7 Å² and 180 atoms; the film is strained by +1.1% and +1.1% in the plane and −0.6% along its normal", "values": {"valence_offset_eV": 4.55, "conduction_offset_eV": 1.04, "work_of_separation_J_per_m2": 1.04, "shortest_distance_across_A": 2.01, "interface_dipole_eV": 3.39, "alignment": "staggered (type II), with the lower conduction edge in CaSnO₃ and the higher valence edge in SrMg₂Sb₂"}, "standard_errors": {}, "definitions": {"valence_offset_eV": "The film's valence edge less the substrate's.", "conduction_offset_eV": "The film's conduction edge less the substrate's.", "work_of_separation_J_per_m2": "The energy to part the interface into two relaxed slabs, with the film still strained.", "shortest_distance_across_A": "The shortest distance between an atom of the substrate and one of the film.", "interface_dipole_eV": "How far joining raises the film's levels against the substrate's, from where a common vacuum level puts them."}, "search": ["the learned potential PET-MAD, with D3's dispersion, relaxed 32 placings, and has a work of separation of 1.16 J/m² for this one", "CaSnO₃ ends, before relaxing and in one cell of its face, in Ca, O₃ at 0.9 Å, Sn at 1.9 Å, Sn at 2.3 Å", "SrMg₂Sb₂ ends, before relaxing and in one cell of its face, in Mg, Sb at 0.9 Å, Sr at 2.9 Å"], "other_endings": [], "bonding": "shortest distance across 2.01 Å (Mg–O, the film's atom first); contacts within 1.17 times their covalent radii and 0.7 Å of both atoms' shortest: Mg–O 6.4 per nm² at 2.01–2.11 Å, Sb–Ca 8.9 per nm² at 3.23–3.57 Å", "structure": {"cell_A": [[0.0, 9.532, 0.0], [-8.255, -4.766, 0.0], [0.0, 0.0, 56.0]], "symbols": "Ca O O O Sn Sn O O O Ca Ca O O O Sn Sn O O O Ca Ca O O O Sn Sn O O O Ca Ca O O O Sn Sn O O O Ca Ca O O O Sn Sn O O O Ca Ca O O O Sn Sn O O O Ca Ca O O O Sn Sn O O O Ca Ca O O O Sn Sn O O O Ca Ca O O O Sn Sn O O O Ca Ca O O O Sn Sn O O O Ca Ca O O O Sn Sn O O O Ca Ca O O O Sn Sn O O O Ca Mg Sb Sr Sb Mg Mg Sb Sr Sb Mg Mg Sb Sr Sb Mg Mg Sb Sr Sb Mg Mg Sb Sr Sb Mg Mg Sb Sr Sb Mg Mg Sb Sr Sb Mg Mg Sb Sr Sb Mg Mg Sb Sr Sb Mg Mg Sb Sr Sb Mg Mg Sb Sr Sb Mg Mg Sb Sr Sb Mg", "substrate_atoms": 120, "positions_from_the_learned_potential_A": [[-5.5, -0.0, 7.22], [-4.43, 1.77, 7.89], [-2.07, 0.04, 7.89], [-1.75, 2.96, 7.89], [-5.5, 3.18, 8.91], [-2.75, 1.59, 9.13], [-3.85, 3.0, 10.2], [-6.18, 4.7, 10.2], [-6.48, 1.83, 10.2], [-5.5, -0.0, 11.15], [-5.5, 3.18, 12.03], [-1.63, 0.17, 12.96], [-2.09, 3.27, 12.96], [-4.54, 1.32, 12.96], [-2.75, 1.59, 13.94], [-5.5, 0.0, 14.32], [-1.12, 1.42, 15.29], [-3.42, 3.08, 15.29], [-3.71, 0.26, 15.29], [-5.5, 3.18, 16.23], [-2.75, 1.59, 17.11], [-7.13, 3.35, 18.05], [-4.84, 1.68, 18.05], [-4.54, 4.5, 18.05], [-2.75, 4.77, 19.02], [-5.5, 3.18, 19.4], [-6.63, 4.6, 20.37], [-6.17, 1.5, 20.37], [-3.71, 3.44, 20.37], [-2.77, 1.56, 21.24], [-5.51, 0.0, 22.27], [-4.34, 1.81, 23.17], [-2.06, 0.08, 23.03], [-1.85, 3.15, 23.4], [-5.49, 3.1, 24.33], [-2.7, 1.52, 24.44], [-3.83, 2.76, 25.69], [-6.13, 4.79, 25.6], [-6.39, 1.62, 25.36], [-2.72, 4.68, 25.33], [-8.25, 4.77, 7.22], [-7.18, -3.0, 7.89], [-4.82, 4.81, 7.89], [-4.5, -1.81, 7.89], [-8.25, -1.59, 8.91], [-5.5, 6.35, 9.13], [-6.6, -1.76, 10.2], [-0.67, 4.7, 10.2], [-0.98, 1.83, 10.2], [-8.25, 4.76, 11.15], [-0.0, 3.18, 12.03], [-4.38, 4.94, 12.96], [-4.84, -1.5, 12.96], [-7.29, -3.44, 12.96], [-5.5, -3.18, 13.94], [-8.26, -4.77, 14.32], [-3.88, 6.18, 15.29], [-6.17, -1.68, 15.29], [-6.47, 5.03, 15.29], [-0.0, 3.18, 16.23], [-5.5, -3.18, 17.11], [-1.63, 3.35, 18.05], [-7.59, -3.08, 18.05], [-7.29, -0.26, 18.05], [-5.5, -0.0, 19.02], [-8.26, -1.59, 19.4], [-1.12, 4.6, 20.37], [-0.67, 1.5, 20.37], [-6.47, -1.32, 20.37], [-5.51, -3.14, 21.2], [-8.22, 4.76, 22.17], [-7.09, -3.03, 23.07], [-4.59, 4.75, 23.45], [-4.45, -1.96, 23.01], [-8.18, -1.61, 24.21], [-5.49, -3.16, 24.4], [-6.43, -1.62, 25.24], [-0.5, 4.71, 25.63], [-0.88, 1.69, 25.33], [-5.38, -0.1, 26.48], [-2.75, 4.77, 7.22], [-1.68, 6.53, 7.89], [-7.57, 0.04, 7.89], [-7.26, 2.96, 7.89], [-2.75, 7.94, 8.91], [-8.25, 1.59, 9.13], [-1.1, 7.77, 10.2], [-3.42, -0.07, 10.2], [-3.73, 6.6, 10.2], [-2.75, 4.76, 11.15], [-2.75, -1.59, 12.03], [-7.13, 0.17, 12.96], [-7.59, 3.27, 12.96], [-1.79, 6.09, 12.96], [-0.0, 6.36, 13.94], [-2.75, 4.77, 14.32], [-6.63, 1.42, 15.29], [-0.67, 7.85, 15.29], [-0.96, 5.03, 15.29], [-2.75, -1.59, 16.23], [-0.0, 6.36, 17.11], [-4.38, -1.42, 18.05], [-2.09, 6.45, 18.05], [-1.79, -0.26, 18.05], [-0.0, -0.0, 19.02], [-2.75, -1.59, 19.4], [-3.88, -0.17, 20.37], [-3.42, 6.26, 20.37], [-0.96, 8.21, 20.37], [-8.24, 1.57, 21.28], [-2.76, 4.76, 22.07], [-1.67, 6.4, 23.28], [-7.65, 0.08, 23.12], [-7.28, 2.98, 23.24], [-2.73, -1.58, 24.05], [-8.2, 1.59, 24.5], [-1.15, 7.73, 25.55], [-3.45, -0.15, 25.31], [-3.75, 6.69, 25.52], [-0.15, 0.07, 26.66], [-2.68, 4.93, 48.78], [-4.06, -2.23, 48.25], [-5.43, 4.92, 46.16], [-2.68, 4.92, 44.19], [-4.05, -2.22, 43.31], [-2.68, 4.93, 41.3], [-4.06, -2.22, 40.41], [-5.43, 4.92, 38.42], [-2.68, 4.92, 36.42], [-4.05, -2.22, 35.53], [-2.68, 4.93, 33.52], [-4.06, -2.22, 32.64], [-5.48, 4.94, 30.76], [-2.78, 5.0, 28.64], [-2.62, 7.48, 27.01], [-2.68, 0.16, 48.78], [-4.06, 2.54, 48.25], [-5.43, 0.16, 46.16], [-2.68, 0.16, 44.19], [-4.05, 2.54, 43.31], [-2.68, 0.16, 41.3], [-4.06, 2.54, 40.41], [-5.43, 0.16, 38.42], [-2.68, 0.16, 36.42], [-4.05, 2.54, 35.53], [-2.68, 0.16, 33.52], [-4.06, 2.54, 32.64], [-5.44, 0.15, 30.59], [-2.7, 0.13, 28.74], [-3.87, 2.48, 27.73], [-6.81, 2.54, 48.78], [-8.18, -4.61, 48.25], [-1.3, 7.31, 46.16], [-6.81, 2.54, 44.19], [-8.18, -4.61, 43.31], [-6.81, 2.54, 41.3], [-8.18, -4.61, 40.41], [-1.3, 7.31, 38.42], [-6.81, 2.54, 36.42], [-8.18, -4.61, 35.53], [-6.81, 2.54, 33.52], [-8.18, -4.61, 32.64], [-1.23, 7.36, 30.57], [-6.68, 2.57, 28.62], [-5.45, 5.19, 27.44], [-6.81, -2.22, 48.78], [-8.18, 0.16, 48.25], [-1.3, 2.54, 46.16], [-6.81, -2.22, 44.19], [-8.18, 0.16, 43.31], [-6.81, -2.22, 41.3], [-8.18, 0.16, 40.41], [-1.3, 2.54, 38.42], [-6.81, -2.22, 36.42], [-8.18, 0.16, 35.53], [-6.81, -2.22, 33.52], [-8.18, 0.16, 32.64], [-1.28, 2.48, 30.59], [-6.82, -2.23, 28.71], [-0.15, 4.66, 27.63]], "relaxed_positions_A": [[-5.5, -0.0, 7.22], [-4.43, 1.77, 7.89], [-2.07, 0.04, 7.89], [-1.75, 2.96, 7.89], [-5.5, 3.18, 8.91], [-2.75, 1.59, 9.13], [-3.85, 3.0, 10.2], [-6.18, 4.7, 10.2], [-6.48, 1.83, 10.2], [-5.5, -0.0, 11.15], [-5.5, 3.18, 12.03], [-1.63, 0.17, 12.96], [-2.09, 3.27, 12.96], [-4.54, 1.32, 12.96], [-2.75, 1.59, 13.94], [-5.5, 0.0, 14.32], [-1.12, 1.42, 15.29], [-3.42, 3.08, 15.29], [-3.71, 0.26, 15.29], [-5.5, 3.18, 16.23], [-2.75, 1.59, 17.11], [-7.13, 3.35, 18.05], [-4.84, 1.68, 18.05], [-4.54, 4.5, 18.05], [-2.75, 4.77, 19.02], [-5.5, 3.18, 19.4], [-6.63, 4.6, 20.37], [-6.17, 1.5, 20.37], [-3.71, 3.44, 20.37], [-2.78, 1.57, 21.29], [-5.5, -0.0, 22.34], [-4.32, 1.83, 23.13], [-2.06, 0.08, 23.02], [-1.85, 3.14, 23.37], [-5.48, 3.11, 24.31], [-2.7, 1.51, 24.44], [-3.83, 2.77, 25.67], [-6.11, 4.78, 25.59], [-6.36, 1.59, 25.29], [-2.71, 4.67, 25.33], [-8.25, 4.77, 7.22], [-7.18, -3.0, 7.89], [-4.82, 4.81, 7.89], [-4.5, -1.81, 7.89], [-8.25, -1.59, 8.91], [-5.5, 6.35, 9.13], [-6.6, -1.76, 10.2], [-0.67, 4.7, 10.2], [-0.98, 1.83, 10.2], [-8.25, 4.76, 11.15], [0.0, 3.18, 12.03], [-4.38, 4.94, 12.96], [-4.84, -1.5, 12.96], [-7.29, -3.44, 12.96], [-5.5, -3.18, 13.94], [-8.26, -4.77, 14.32], [-3.88, 6.18, 15.29], [-6.17, -1.68, 15.29], [-6.47, 5.03, 15.29], [0.0, 3.18, 16.23], [-5.5, -3.18, 17.11], [-1.63, 3.35, 18.05], [-7.59, -3.08, 18.05], [-7.29, -0.26, 18.05], [-5.5, 0.0, 19.02], [-8.26, -1.59, 19.4], [-1.12, 4.6, 20.37], [-0.67, 1.5, 20.37], [-6.47, -1.32, 20.37], [-5.51, -3.14, 21.25], [-8.22, 4.77, 22.2], [-7.08, -3.02, 23.06], [-4.61, 4.76, 23.42], [-4.44, -1.97, 22.99], [-8.18, -1.6, 24.2], [-5.48, -3.16, 24.41], [-6.41, -1.58, 25.19], [-0.5, 4.71, 25.62], [-0.87, 1.68, 25.3], [-5.39, -0.1, 26.52], [-2.75, 4.77, 7.22], [-1.68, 6.53, 7.89], [-7.57, 0.04, 7.89], [-7.26, 2.96, 7.89], [-2.75, 7.94, 8.91], [-8.25, 1.59, 9.13], [-1.1, 7.77, 10.2], [-3.42, -0.07, 10.2], [-3.73, 6.6, 10.2], [-2.75, 4.76, 11.15], [-2.75, -1.59, 12.03], [-7.13, 0.17, 12.96], [-7.59, 3.27, 12.96], [-1.79, 6.09, 12.96], [0.0, 6.36, 13.94], [-2.75, 4.77, 14.32], [-6.63, 1.42, 15.29], [-0.67, 7.85, 15.29], [-0.96, 5.03, 15.29], [-2.75, -1.59, 16.23], [0.0, 6.36, 17.11], [-4.38, -1.42, 18.05], [-2.09, 6.45, 18.05], [-1.79, -0.26, 18.05], [0.0, 0.0, 19.02], [-2.75, -1.59, 19.4], [-3.88, -0.17, 20.37], [-3.42, 6.26, 20.37], [-0.96, 8.21, 20.37], [-8.23, 1.58, 21.33], [-2.75, 4.77, 22.09], [-1.65, 6.41, 23.26], [-7.67, 0.08, 23.1], [-7.27, 2.98, 23.22], [-2.73, -1.58, 24.05], [-8.19, 1.6, 24.51], [-1.15, 7.73, 25.53], [-3.5, -0.14, 25.26], [-3.73, 6.68, 25.49], [-0.17, 0.1, 26.71], [-2.7, 4.89, 48.83], [-4.08, -2.26, 48.3], [-5.45, 4.89, 46.21], [-2.7, 4.89, 44.24], [-4.07, -2.26, 43.35], [-2.7, 4.89, 41.34], [-4.08, -2.26, 40.46], [-5.45, 4.89, 38.46], [-2.7, 4.89, 36.47], [-4.07, -2.26, 35.58], [-2.7, 4.89, 33.57], [-4.08, -2.26, 32.68], [-5.5, 4.9, 30.82], [-2.8, 4.98, 28.61], [-2.62, 7.44, 27.02], [-2.7, 0.12, 48.83], [-4.08, 2.5, 48.3], [-5.45, 0.12, 46.21], [-2.7, 0.12, 44.24], [-4.07, 2.5, 43.35], [-2.7, 0.12, 41.34], [-4.08, 2.5, 40.46], [-5.45, 0.12, 38.46], [-2.7, 0.12, 36.47], [-4.07, 2.5, 35.58], [-2.7, 0.12, 33.57], [-4.08, 2.5, 32.68], [-5.46, 0.09, 30.63], [-2.72, 0.11, 28.69], [-3.87, 2.47, 27.72], [-6.83, 2.51, 48.83], [-8.2, -4.65, 48.3], [-1.32, 7.27, 46.21], [-6.83, 2.5, 44.24], [-8.2, -4.65, 43.35], [-6.83, 2.5, 41.34], [-8.2, -4.64, 40.46], [-1.32, 7.27, 38.46], [-6.83, 2.5, 36.47], [-8.2, -4.65, 35.58], [-6.83, 2.5, 33.57], [-8.2, -4.64, 32.68], [-1.27, 7.33, 30.65], [-6.73, 2.5, 28.54], [-5.49, 5.1, 27.47], [-6.83, -2.26, 48.83], [-8.2, 0.12, 48.3], [-1.32, 2.5, 46.21], [-6.83, -2.26, 44.24], [-8.2, 0.12, 43.35], [-6.83, -2.26, 41.34], [-8.2, 0.12, 40.46], [-1.32, 2.5, 38.46], [-6.83, -2.26, 36.47], [-8.2, 0.12, 35.58], [-6.83, -2.26, 33.57], [-8.2, 0.12, 32.68], [-1.29, 2.45, 30.64], [-6.86, -2.28, 28.64], [-0.16, 4.66, 27.63]], "largest_force_eV_per_A": 0.009}, "notes_on_the_results": {"warnings": ["The slab of CaSnO₃ carries a field, by which its levels are put 0.31 eV lower at the interface than in its middle. The values are less sure for that.", "The joined cell has rearranged, moving an atom of Mg in SrMg₂Sb₂ by 2.7 Å, and another search could end elsewhere."]}, "run_times": ["structure search with the learned potential PET-MAD and D3 (180 atoms): 353 s on 16 vCPUs (Intel Xeon).", "r²SCAN+rVV10 potentials and edges of a bulk crystal in our DFT code, 2 runs (5 to 10 atoms): 6 s each on 16 vCPUs (AMD EPYC).", "HSE06 band edges of a bulk crystal in our DFT code, 2 runs (5 to 10 atoms): 12 to 25 s each on 16 vCPUs (AMD EPYC, Intel Xeon).", "r²SCAN+rVV10 relaxation of a slab in our DFT code (180 atoms): 1,354 s on 16 vCPUs (AMD EPYC).", "r²SCAN+rVV10 single point of a slab in our DFT code (180 atoms): 834 s on 60 vCPUs (Intel Xeon).", "r²SCAN+rVV10 relaxation of a slab in our DFT code, 2 runs (60 to 120 atoms): 35 to 173 s each on 16 vCPUs (AMD EPYC, Intel Xeon).", "r²SCAN+rVV10 single point of a slab in our DFT code, 2 runs (60 to 120 atoms): 74 to 90 s each on 16 vCPUs (AMD EPYC)."]}